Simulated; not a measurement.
{"property": "segregation of a dopant, solute or vacancy to a planar fault", "host": "SiC", "host_structure": "4H", "fault": "triple Shockley stacking fault (5,3) on (0 0 0 1)", "guest": "Bi on a site of Si, at a charge of +1", "series": ["Guests on sites of Si at the triple Shockley stacking fault (5,3) on (0 0 0 1) in 4H-SiC"], "definition": "A segregation energy is that of the cell with the guest at a site, less that with it at the reference, 14.2 Å from the fault's middle. A negative one means that the fault binds the guest. The fault's numbers are Zhdanov's, counted towards the Si face. The cell has a uniform background of opposite charge, and no free carriers. The record is for this charge alone, which needn't be the stable one. The fault is polar: in r²SCAN an electron's potential energy steps by −0.251 eV across it, as the height rises towards the cation face. So a positive guest lies 0.251 eV higher anywhere above the fault, until free carriers screen the step. Its energies are shifted to count from the crystal on the other side, with the repeated cell's own field taken out. Every method takes r²SCAN's step, so they agree more than they otherwise would. The perfect crystal has two unlike sites, and the reference is the lower, which is hexagonal. Far from the fault the cubic one lies 0.086 eV higher in r²SCAN, and that much of such a site's energy isn't the fault's doing.", "method": "r²SCAN in VASP 6.6.1, with plane waves and PAW, in a fixed periodic cell of 288 sites, in which the faults lie 30 Å apart and the guest 10.7 Å from its images. The learned potential PET-MAD, which knows no charge, relaxed 24 starts, with the guest or its neighbours pushed off each site. r²SCAN relaxed every atom, from each ideal site, shaken and without symmetry. It took the PAW files C, Si and Bi_d, and our own optimiser moved the atoms. Any Bader charges are critic2's, on VASP's grid, and any moments are within the PAW spheres. The plane waves had a cutoff of 500 eV, with Gaussian smearing of 0.01 eV, and energies are taken to zero width. The k-mesh was 2×2×1, shifted off Γ. Each final structure was run with and without spin, unless it had closed shells and a gap of over 0.4 eV, and the lower state kept. HSE06 and PBEsol repeated the main sites as single points on r²SCAN's structures, at 500 and 500 eV. The structures were scaled by 1.001 for PBEsol, which brings the pure host to that functional's own volume. HSE06 began from r²SCAN's spin, at the one k-point (¼, ¼, ¼) and with a coarser grid for the orbitals, and its energies add r²SCAN's change from those to its own mesh and grid. There is no spin–orbit coupling, and no vibration or temperature. Neighbours are listed out to 2.30 Å, or to 1.22 times the nearest one's distance if that is more. The clean fault's and the perfect crystal's values are from smaller cells, with their own meshes and cutoffs. VASP's warning BRMIX is harmless where it comes from starting a charged cell with neutral atoms' densities.", "known_errors": "No segregation energy has been checked against a measurement. Wider or longer cells moved ten guests' energies by 0.003 eV (3%) on average, and at most by 0.019. A search with about three times the starts, and harder shakes, changed one of 32 cases drawn at random by over 0.01 eV: an interstitial H, by 0.08. None of those guests had a lone pair. Any checks and tests that are quoted were made in another program, our DFT code, on like cells. On 33 cases in semiconductors, the two programs' segregation energies differed on average by 0.005 eV (2%) in r²SCAN and 0.004 (2%) in HSE06, and at most by 0.04 of 1.5 eV.", "segregation_energy_on_the_site_nearest_the_fault's_middle_eV": {"r2SCAN": 0.209, "HSE06": 0.204, "PBEsol": 0.199}, "agreement": "The methods agree on the sign. They span 0.01, or 5% of their mean size.", "lowest_site_near_the_fault": {"height_ang": -3.46, "segregation_energy_eV": {"r2SCAN": 0.133, "HSE06": 0.127, "PBEsol": 0.125}}, "sites": [{"height_ang": -0.95, "segregation_energy_eV": {"r2SCAN": 0.209, "HSE06": 0.204, "PBEsol": 0.199}, "r2SCAN": {"without_the_guest": {"stacking": "cubic", "neighbours_ang": "4 C at 1.884"}, "neighbours_ang": "4 C at 2.137", "move_off_the_site_ang": 0.0, "bader_charge_e": 1.3, "gap_on_a_mesh_that_misses_the_band_edges_eV": 2.06}}, {"height_ang": 1.57, "segregation_energy_eV": {"r2SCAN": 0.191, "HSE06": 0.194, "PBEsol": 0.189}, "r2SCAN": {"without_the_guest": {"stacking": "hexagonal", "neighbours_ang": "3 C at 1.885, 1 C at 1.893"}, "neighbours_ang": "3 C at 2.139, 1 C at 2.145", "move_off_the_site_ang": 0.0, "bader_charge_e": 1.3, "gap_on_a_mesh_that_misses_the_band_edges_eV": 2.12}}, {"height_ang": -3.46, "segregation_energy_eV": {"r2SCAN": 0.133, "HSE06": 0.127, "PBEsol": 0.125}, "r2SCAN": {"without_the_guest": {"stacking": "cubic", "neighbours_ang": "3 C at 1.883, 1 C at 1.888"}, "neighbours_ang": "3 C at 2.137, 1 C at 2.142", "move_off_the_site_ang": 0.0, "bader_charge_e": 1.3, "gap_on_a_mesh_that_misses_the_band_edges_eV": 2.07}}, {"height_ang": 4.09, "segregation_energy_eV": {"r2SCAN": 0.266}, "r2SCAN": {"without_the_guest": {"stacking": "cubic", "neighbours_ang": "4 C at 1.884"}, "neighbours_ang": "4 C at 2.136", "move_off_the_site_ang": 0.02, "bader_charge_e": 1.4, "gap_on_a_mesh_that_misses_the_band_edges_eV": 2.13}}, {"height_ang": -13.53, "segregation_energy_eV": {"r2SCAN": 0.086}, "r2SCAN": {"without_the_guest": {"stacking": "cubic", "neighbours_ang": "4 C at 1.884"}, "neighbours_ang": "4 C at 2.135", "move_off_the_site_ang": 0.01, "bader_charge_e": 1.4, "gap_on_a_mesh_that_misses_the_band_edges_eV": 2.37}}, {"height_ang": 14.15, "role": "the reference", "stands_at_eV": 0.251, "r2SCAN": {"without_the_guest": {"stacking": "hexagonal", "neighbours_ang": "3 C at 1.885, 1 C at 1.892"}, "neighbours_ang": "3 C at 2.139, 1 C at 2.145", "move_off_the_site_ang": 0.0, "bader_charge_e": 1.3, "gap_on_a_mesh_that_misses_the_band_edges_eV": 2.48}}], "clean_fault_r2SCAN": {"energy_mJ_per_m2": -3.8, "expansion_along_the_normal_ang": -0.014, "volume_for_each_site_ang3": 10.31}, "perfect_crystal_r2SCAN": {"space_group": "P6_3mc (186)", "unstrained_cell_to_which_the_indices_refer": {"a_ang": 3.076, "b_ang": 3.076, "c_ang": 10.071, "alpha": 90.0, "beta": 90.0, "gamma": 120.0}, "bulk_modulus_at_fixed_shape_and_sites_GPa": 228, "unstrained_gap_on_its_own_denser_mesh_eV": 2.61}, "structures_r2SCAN": {"about": "The atoms are those nearest the guest, in Å from it, with z along the fault's normal.", "cell_ang": [[9.228, -5.328, 0.0], [0.0, 10.655, 0.0], [-1.538, -0.888, 30.199]], "at_a_height_of_-0.95_ang": ["Bi 0.000 0.000 0.000", "C -1.743 -1.007 -0.714", "C 0.000 2.013 -0.715", "C 1.743 -1.007 -0.715", "C 0.001 0.000 2.140", "Si 1.572 2.727 0.003", "Si 3.148 -0.003 0.003", "Si -1.576 -2.725 0.003", "Si 1.576 -2.725 0.003", "Si -3.148 -0.003 0.003", "Si -1.572 2.727 0.003", "Si 1.575 -0.910 -2.586", "Si -1.576 -0.910 -2.585", "Si 0.000 1.819 -2.586", "Si -1.575 0.909 2.592", "Si 0.001 -1.819 2.592", "Si 1.576 0.909 2.592"], "at_the_reference": ["Bi 0.000 0.000 0.000", "C -1.742 -1.006 -0.728", "C 1.742 -1.006 -0.728", "C 0.000 2.011 -0.729", "C 0.001 0.000 2.145", "Si -1.567 2.729 -0.005", "Si 1.567 2.729 -0.005", "Si 3.147 -0.008 -0.005", "Si -1.580 -2.722 -0.005", "Si 1.580 -2.721 -0.005", "Si -3.147 -0.008 -0.005", "Si -1.577 -0.911 2.588", "Si 1.578 -0.910 2.588", "Si 0.001 1.821 2.589", "Si 1.574 -0.910 -2.598", "Si -0.001 1.818 -2.598", "Si -1.576 -0.910 -2.598"]}, "run_times": ["r²SCAN relaxation of the perfect crystal, in VASP (8 atoms): 614 s on 16 vCPUs (AMD EPYC).", "r²SCAN relaxation of a fault, with single points of it and of the perfect crystal, in VASP, 2 runs (24 to 48 atoms): 585 to 2,014 s each on 32 vCPUs (AMD EPYC, Intel Xeon).", "a search of a guest's sites and forms on the learned potential PET-MAD (288 atoms): 171 s on 16 vCPUs (AMD EPYC).", "r²SCAN runs of the wide cell without a guest, in VASP, 2 runs (288 atoms): 927 to 6,563 s each on 32 vCPUs (AMD EPYC).", "r²SCAN relaxation and single point of a guest at one site, in VASP, 6 runs (288 atoms): 3,722 to 5,937 s each on 32 vCPUs (AMD EPYC).", "HSE06 single points on r²SCAN's structures, in VASP, 4 runs (288 atoms): 2,613 to 3,597 s each on 32 vCPUs (AMD EPYC).", "PBEsol search for the perfect crystal's volume, in VASP (8 atoms): 41 s on 16 vCPUs (AMD EPYC).", "PBEsol single points on r²SCAN's structures, in VASP, 4 runs (288 atoms): 346 to 465 s each on 32 vCPUs (AMD EPYC)."]}